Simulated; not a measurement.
{"series": "Reactions of RuCp2, by its Ru–Cp, at models of a dielectric's sites", "what_changes": "the site", "about": "These values are gathered from the members' own records, and the series may have further members that aren't given here. A pair of members is compared in the methods that have both. The methods disagree on it if two put it in opposite orders, each by more than any stated margin, and it's otherwise too close to tell if one is within that margin. Signs are counted likewise. A percentage is null where the mean size is within the margin. Agreement between methods doesn't show that they're right.", "quantities": [{"quantity": "the reaction's enthalpy at 298 K, in kJ/mol", "methods_and_checks": ["Single points in def2-TZVPD in PySCF, on ωB97X-D3(BJ) structures (or in a few cases ωB97X-V's) that the learned potential OrbMol-v2 proposed, with harmonic thermal terms. Each is one reaction of free molecules in the gas, which was listed by rule, and the pair may react faster in another way. Against measurements on small molecules, ωB97M-V missed three of our five marks. Its reaction enthalpies are off by 7 kJ/mol on average (8%) in 27 cases with no transition metal, which passed, and by 20 (24%) in 14 with one, which missed. Its 16 rates of abstraction are off threefold on average, which passed. Its 12 other rates are off twentyfold, and their changes between like cases by 106%, which missed. The worst are its only two of transition metals: Ti(NMe2)4 with NH3 is ten million times too slow, for no known reason, and Fe(CO)4 with H2, which changes spin, 20,000 times too fast. Its 20 activation energies are off by 7 kJ/mol (42%), which missed. In that order CCSD(T), which lacks that Ti case, is off by 6%, 16%, elevenfold, eightfold and 21%. Four more cases have no calculated rate. Nearly all the rates are of silanes and germanes, and none is of Mo, W, Ru, Rh or Ir, nor of an exchange between centres, a silylation, an addition to an oxo or a transfer of O. The second reactant is a small molecule that stands for one site of a surface, and its other groups only cap the bonds that would go on into the solid. It's free in the gas, so it lacks the solid's stiffness, crowding and neighbouring sites, and a cap that bends round and binds can set a value or a trend. Each molecule is taken as a monomer, though some dimerise, as many of Al's do. No site's model was checked against a measurement on a surface. So a small difference between two sites may be chance."], "members": [{"member": "a chloride (silica, as SiCl(OSiH3)3), at its Si–Cl: RuCp2 + SiCl(OSiH3)3 → RuCpCl + Si(OSiH3)3(cyclo[CHCHCHCHCH]) (Cp is cyclopentadienyl, C5H5)", "ωB97M-V": 262.9, "PW6B95-D3(BJ)": 262.1, "PBE0-D3(BJ)": 258.2, "r²SCAN-D4": 254.1}, {"member": "a fluoride (silica, as SiF(OSiH3)3), at its Si–F: RuCp2 + SiF(OSiH3)3 → RuCpF + Si(OSiH3)3(cyclo[CHCHCHCHCH]) (Cp is cyclopentadienyl, C5H5)", "ωB97M-V": 372.8, "PW6B95-D3(BJ)": 376.6, "PBE0-D3(BJ)": 369.4, "r²SCAN-D4": 363.9}, {"member": "a hydride (silica, as SiH(OSiH3)3), at its Si–H: RuCp2 + SiH(OSiH3)3 → RuHCp + Si(OSiH3)3(cyclo[CHCHCHCHCH]) (Cp is cyclopentadienyl, C5H5)", "ωB97M-V": 328.4, "PW6B95-D3(BJ)": 339.0, "PBE0-D3(BJ)": 330.1, "r²SCAN-D4": 329.2}, {"member": "a hydride on nitride (silicon nitride, as SiH(NH2)3), at its Si–H: RuCp2 + SiH(NH2)3 → RuHCp + Si(NH2)3(cyclo[CHCHCHCHCH]) (Cp is cyclopentadienyl, C5H5)", "ωB97M-V": 339.0, "PW6B95-D3(BJ)": 349.8, "PBE0-D3(BJ)": 340.3, "r²SCAN-D4": 339.3}, {"member": "a lone silanol (silica, as Si(OH)(OSiH3)3), at its Si–OH: RuCp2 + Si(OH)(OSiH3)3 → RuCp(OH) + Si(OSiH3)3(cyclo[CHCHCHCHCH]) (Cp is cyclopentadienyl, C5H5)", "ωB97M-V": 352.2, "PW6B95-D3(BJ)": 353.1, "PBE0-D3(BJ)": 346.4, "r²SCAN-D4": 340.2}, {"member": "a methoxy group (silica, as Si(OCH3)(OSiH3)3), at its Si–OCH3: RuCp2 + Si(OCH3)(OSiH3)3 → Ru(CH3O)Cp + Si(OSiH3)3(cyclo[CHCHCHCHCH]) (Cp is cyclopentadienyl, C5H5)", "note": "Its own record has doubts.", "ωB97M-V": 343.7, "PW6B95-D3(BJ)": 341.3, "PBE0-D3(BJ)": 333.9, "r²SCAN-D4": 324.2}, {"member": "a methyl (a low-k SiOCH, as Si(CH3)(OSiH3)3), at its Si–CH3: RuCp2 + Si(CH3)(OSiH3)3 → Ru(CH3)Cp + Si(OSiH3)3(cyclo[CHCHCHCHCH]) (Cp is cyclopentadienyl, C5H5)", "note": "Its own record has doubts.", "ωB97M-V": 363.0, "PW6B95-D3(BJ)": 367.9, "PBE0-D3(BJ)": 360.3, "r²SCAN-D4": 356.5}, {"member": "a phenolic hydroxyl (an oxidised carbon mask, or a resist, as C6H5OH), at its H–OC6H5: RuCp2 + C6H5OH → Ru(OC6H5)Cp + CpH (Cp is cyclopentadienyl, C5H5)", "note": "In the product the new group has bent back and binds the metal again (Ru–C 2.27 Å, order 0.22; Ru–C 2.28 Å, order 0.36), which lowers its enthalpy and entropy. A surface may not allow that, unless it's by a neighbouring group of the site itself.", "ωB97M-V": 230.8, "PW6B95-D3(BJ)": 230.9, "PBE0-D3(BJ)": 230.2, "r²SCAN-D4": 213.2}, {"member": "a silanol on nitride (silicon nitride, as Si(OH)(NH2)3), at its H–OSi(NH2)3: RuCp2 + Si(OH)(NH2)3 → Ru(OSi(NH2)3)Cp + CpH (Cp is cyclopentadienyl, C5H5)", "note": "In the product the new group has bent back and binds the metal again (Ru–N 2.19 Å, order 0.39), which lowers its enthalpy and entropy. A surface may not allow that, unless it's by a neighbouring group of the site itself. Its own record has other doubts.", "ωB97M-V": 201.1, "PW6B95-D3(BJ)": 204.7, "PBE0-D3(BJ)": 204.1, "r²SCAN-D4": 192.8}, {"member": "a silanol, in a model with no Si–H (silica, as Si(OH)4), at its H–OSi(OH)3: RuCp2 + Si(OH)4 → Ru(OSi(OH)3)Cp + CpH (Cp is cyclopentadienyl, C5H5)", "note": "In the product the new group has bent back and binds the metal again (Ru–O 2.20 Å, order 0.23), which lowers its enthalpy and entropy. A surface may not allow that, unless it's by a neighbouring group of the site itself.", "ωB97M-V": 228.1, "PW6B95-D3(BJ)": 231.8, "PBE0-D3(BJ)": 235.7, "r²SCAN-D4": 221.7}, {"member": "an amino group (silicon nitride, as Si(NH2)4), at its H–NHSi(NH2)3: RuCp2 + Si(NH2)4 → Ru(NHSi(NH2)3)Cp + CpH (Cp is cyclopentadienyl, C5H5)", "note": "In the product the new group has bent back and binds the metal again (Ru–N 2.21 Å, order 0.38), which lowers its enthalpy and entropy. A surface may not allow that, unless it's by a neighbouring group of the site itself.", "ωB97M-V": 204.9, "PW6B95-D3(BJ)": 207.9, "PBE0-D3(BJ)": 203.9, "r²SCAN-D4": 197.2}, {"member": "an amino group (silicon nitride, as Si(NH2)4), at its Si–NH2: RuCp2 + Si(NH2)4 → Ru(NH2)Cp + Si(NH2)3(cyclo[CHCHCHCHCH]) (Cp is cyclopentadienyl, C5H5)", "note": "Its own record has doubts.", "ωB97M-V": 347.6, "PW6B95-D3(BJ)": 349.3, "PBE0-D3(BJ)": 340.3, "r²SCAN-D4": 335.2}, {"member": "an amino group on oxide (silicon oxynitride, as Si(NH2)(OSiH3)3), at its Si–NH2: RuCp2 + Si(NH2)(OSiH3)3 → Ru(NH2)Cp + Si(OSiH3)3(cyclo[CHCHCHCHCH]) (Cp is cyclopentadienyl, C5H5)", "ωB97M-V": 337.0, "PW6B95-D3(BJ)": 337.2, "PBE0-D3(BJ)": 330.8, "r²SCAN-D4": 326.2}, {"member": "an oxygen vacancy, which is an Si–Si bond (silica, as Si(OH)3(Si(OH)3)), at its Si–Si(OH)3: RuCp2 + Si(OH)3(Si(OH)3) → Ru(Si(OH)3)Cp + Si(OH)3(cyclo[CHCHCHCHCH]) (Cp is cyclopentadienyl, C5H5)", "note": "In the product the new group has bent back and binds the metal again (Ru–O 2.20 Å, order 0.32), which lowers its enthalpy and entropy. A surface may not allow that, unless it's by a neighbouring group of the site itself.", "ωB97M-V": 273.5, "PW6B95-D3(BJ)": 283.7, "PBE0-D3(BJ)": 282.5, "r²SCAN-D4": 273.1}], "agreement": {"margin": 4.0, "all methods": {"on_each_member's_sign": {"agree": 14, "disagree": 0}, "on_each_pair's_order": {"agree": 80, "disagree": 3, "too_close_to_tell": 8}}, "PW6B95-D3(BJ) against ωB97M-V": {"on_each_member's_sign": {"agree": 14, "disagree": 0}, "on_each_pair's_order": {"agree": 81, "disagree": 1, "too_close_to_tell": 9}, "mean_difference": 3.59, "mean_absolute_difference_as_percent_of_the_mean_size": 1.4, "mean_absolute_difference_in_changes_between_members_as_percent_of_their_mean_size": 6.8}, "PBE0-D3(BJ) against ωB97M-V": {"on_each_member's_sign": {"agree": 14, "disagree": 0}, "on_each_pair's_order": {"agree": 82, "disagree": 1, "too_close_to_tell": 8}, "mean_difference": -1.35, "mean_absolute_difference_as_percent_of_the_mean_size": 1.5, "mean_absolute_difference_in_changes_between_members_as_percent_of_their_mean_size": 9.0}, "r²SCAN-D4 against ωB97M-V": {"on_each_member's_sign": {"agree": 14, "disagree": 0}, "on_each_pair's_order": {"agree": 81, "disagree": 3, "too_close_to_tell": 7}, "mean_difference": -8.44, "mean_absolute_difference_as_percent_of_the_mean_size": 2.9, "mean_absolute_difference_in_changes_between_members_as_percent_of_their_mean_size": 9.7}}}, {"quantity": "the enthalpy of the fastest path's highest saddle over the free reactants at 298 K, in kJ/mol", "methods_and_checks": ["Single points in def2-TZVPD in PySCF, on ωB97X-D3(BJ) structures (or in a few cases ωB97X-V's) that the learned potential OrbMol-v2 proposed, with harmonic thermal terms. Each is one reaction of free molecules in the gas, which was listed by rule, and the pair may react faster in another way. Against measurements on small molecules, ωB97M-V missed three of our five marks. Its reaction enthalpies are off by 7 kJ/mol on average (8%) in 27 cases with no transition metal, which passed, and by 20 (24%) in 14 with one, which missed. Its 16 rates of abstraction are off threefold on average, which passed. Its 12 other rates are off twentyfold, and their changes between like cases by 106%, which missed. The worst are its only two of transition metals: Ti(NMe2)4 with NH3 is ten million times too slow, for no known reason, and Fe(CO)4 with H2, which changes spin, 20,000 times too fast. Its 20 activation energies are off by 7 kJ/mol (42%), which missed. In that order CCSD(T), which lacks that Ti case, is off by 6%, 16%, elevenfold, eightfold and 21%. Four more cases have no calculated rate. Nearly all the rates are of silanes and germanes, and none is of Mo, W, Ru, Rh or Ir, nor of an exchange between centres, a silylation, an addition to an oxo or a transfer of O. The second reactant is a small molecule that stands for one site of a surface, and its other groups only cap the bonds that would go on into the solid. It's free in the gas, so it lacks the solid's stiffness, crowding and neighbouring sites, and a cap that bends round and binds can set a value or a trend. Each molecule is taken as a monomer, though some dimerise, as many of Al's do. No site's model was checked against a measurement on a surface. So a small difference between two sites may be chance."]}]}